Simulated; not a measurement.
{"series": "The size of a vacancy of Ge in crystals with a gap, at the charge 0", "what_changes": "the host", "about": "These values are gathered from the members' own records, and the series may have further members that aren't given here. A pair of members is compared in the methods that have both. The methods disagree on it if two put it in opposite orders, each by more than any stated margin, and it's otherwise too close to tell if one is within that margin. Signs are counted likewise. A percentage is null where the mean size is within the margin. Agreement between methods doesn't show that they're right.", "quantities": [{"quantity": "the relaxation volume, in Å³", "methods_and_checks": ["Plane-wave PAW DFT, from supercells' stresses, with each method on its own lattice. Against measurements, and as a share of their mean size, HSE06 missed the volumes of 12 dopants in Si, Ge, GaAs and diamond by 20% on average, the pressure shifts of 16 levels in Si, Ge, GaAs and InP by 19%, and the traceless dipoles of 6 defects in Si and diamond by 26%, with every clear sign right. Most of those levels' shifts are largely the band's own. No other host was checked, and so no oxide or nitride."], "members": [{"member": "SiGe ordered as zinc blende", "note": "The search met a lower arrangement of the same atoms, as another defect or with the host rebuilt, so this one is only metastable.", "HSE06": -25.6, "DD-r²SCAN": -23.1, "r²SCAN": -22.8}, {"member": "germanium", "note": "This volume may depend on the supercell."}, {"member": "quartz-type GeO2", "note": "This volume probably depends on the supercell.", "HSE06": -7.6, "DD-r²SCAN": -5.3, "r²SCAN": -4.9}, {"member": "rutile GeO2", "note": "The search met a lower arrangement of the same atoms, as another defect or with the host rebuilt, so this one is only metastable. The search had doubts of its own about this state, such as a rearranged host or a poor fit to a point charge.", "HSE06": 10.6, "DD-r²SCAN": 9.2, "r²SCAN": 8.8}]}]}